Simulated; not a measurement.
{"property": "energy of a planar fault in a random alloy", "host": "Ru", "host_structure": "hcp", "alloy": "Ru(1−x)Ir(x) at x = 0.333", "fault": "midpoint of the slip by 1/3[1 -1 0 0] on (0 0 0 1)", "series": ["The midpoint of the slip by 1/3[1 -1 0 0] on (0 0 0 1) in hcp Ru(1−x)Ir(x)"], "definition": "The energy is the excess over the same cell before it slips, for each unit of area. The midpoint lies at or near the top of the slip's barrier. It's the mean over six planes, each slipped in turn, with no atoms changing places, and so with no segregation. The alloy is taken as random, in the host's structure, and needn't be stable so.", "method": "r²SCAN, with plane waves and PAW, in a leaning periodic cell of 72 atoms with no vacuum, and one fault in its 13 Å. The cell is a special quasirandom one of our own making, with as many guests in each plane, annealed so that their pairs, and the changes in those on slipping, are near a random alloy's. Its volume and c/a and atoms were relaxed. After each slip the atoms and the cell's height relaxed again, with each atomic plane's centre held sideways. The plane waves faded out smoothly about a cutoff of 570 eV, with Gaussian smearing of 0.2 eV, and energies are taken to zero width. It was relaxed on 3×3×2 k-points, and its energy is on 6×6×4. The DFT code's search for lower electronic states ran on each final structure, on the coarser mesh, and included magnetic ones. PBEsol and RPBE repeated every slip as single points on r²SCAN's structures, at 360 and 360 eV. The structures were scaled by 0.996 for PBEsol and 1.011 for RPBE, which brings the pure host to that functional's own volume. There is no spin–orbit coupling, and no vibration or temperature. r²SCAN took 3 such cells, from different seeds, and the energy is their mean. The other methods took the first alone, and add r²SCAN's change from that to the mean. The details below are the first's.", "known_errors": "The energy of slip hasn't been checked against measurements. Denser k-meshes moved three metallic alloys' energies by about 2 mJ/m² or less, which is up to a third of a small one. Six pure metals in this short cell were within 3 mJ/m² of their own records, which is 16% for Ag. Dilute cells from different seeds can be alike, and then understate the error. ", "fault_energy_mJ_per_m2": {"r2SCAN": 897, "PBEsol": 922, "RPBE": 806}, "agreement": "The methods agree on the sign. They span 116, or 13% of their mean size.", "by_cell_r2SCAN_mJ_per_m2": [897, 897, 896], "by_slip_mJ_per_m2": {"r2SCAN": [895, 900, 891, 899, 902, 895], "PBEsol": [920, 925, 917, 925, 928, 921], "RPBE": [805, 809, 801, 808, 811, 805]}, "standard_deviation_of_single_slips_r2SCAN_mJ_per_m2": 4.0, "at_the_fault_r2SCAN": {"on_the_coarser_mesh_mJ_per_m2": 853, "expansion_along_the_normal_ang": 0.11, "bonds_across_a_plane": {"Ir–Ir": {"count": 2.7, "mean_ang": 2.675}, "Ir–Ru": {"count": 10.7, "mean_ang": 2.671}, "Ru–Ru": {"count": 10.7, "mean_ang": 2.678}}}, "before_the_slip_r2SCAN": {"a_ang": 2.718, "c_ang": 4.293, "a_over_the_host's": 1.005, "bonds_in_the_cell": {"Ir–Ir": {"count": 47.0, "mean_ang": 2.701}, "Ir–Ru": {"count": 194.0, "mean_ang": 2.693}, "Ru–Ru": {"count": 191.0, "mean_ang": 2.681}}, "mean_bader_charges_e": {"Ru": 0.14, "Ir": -0.28}, "cell_ang": [[8.153, -4.707, 0.0], [0.0, 9.415, 0.0], [0.0, 0.0, 12.879]], "atoms_ang": ["Ru 1.355 0.797 1.072", "Ru 2.718 3.129 1.077", "Ir 4.063 0.798 1.076", "Ru 5.425 3.145 1.064", "Ir 6.784 0.788 1.074", "Ru -0.004 7.872 1.065", "Ir 1.372 5.476 1.081", "Ir 2.715 -1.560 1.079", "Ru 4.078 5.476 1.078", "Ru 5.434 -1.578 1.074", "Ru 6.806 -3.926 1.065", "Ru 0.016 3.118 1.073", "Ru 2.713 1.576 3.228", "Ru 4.070 3.911 3.214", "Ru 5.413 1.575 3.234", "Ir 6.788 3.925 3.202", "Ir 0.007 6.276 3.227", "Ru 1.362 -0.765 3.212", "Ru 2.721 6.268 3.222", "Ru 4.074 -0.775 3.226", "Ir 5.431 -3.139 3.207", "Ir 6.796 -0.794 3.229", "Ru 0.022 1.574 3.212", "Ru 1.369 3.905 3.225", "Ru 1.364 0.803 5.358", "Ru 2.715 3.129 5.353", "Ru 4.068 0.791 5.359", "Ru 5.419 3.134 5.366", "Ru 6.784 0.779 5.367", "Ir 0.000 7.849 5.366", "Ru 1.366 5.476 5.362", "Ir 2.729 -1.559 5.362", "Ir 4.071 5.477 5.375", "Ru 5.437 -1.564 5.378", "Ir 6.802 -3.911 5.384", "Ru 0.007 3.133 5.368", "Ru 2.712 1.570 7.497", "Ru 4.081 3.923 7.515", "Ir 5.421 1.577 7.495", "Ru 6.787 3.935 7.532", "Ir 0.006 6.276 7.513", "Ir 1.363 -0.770 7.529", "Ru 2.727 6.271 7.525", "Ru 4.078 -0.786 7.507", "Ru 5.436 -3.143 7.520", "Ru 6.793 -0.798 7.498", "Ru 0.004 1.573 7.520", "Ir 1.361 3.909 7.505", "Ru 1.348 0.786 9.669", "Ir 2.720 3.138 9.669", "Ir 4.062 0.786 9.665", "Ru 5.435 3.157 9.666", "Ir 6.801 0.790 9.657", "Ru -0.002 7.867 9.668", "Ru 1.370 5.487 9.657", "Ru 2.713 -1.566 9.659", "Ru 4.081 5.485 9.645", "Ir 5.433 -1.584 9.644", "Ru 6.800 -3.928 9.653", "Ru 0.008 3.118 9.660", "Ru 2.704 1.572 11.812", "Ru 4.084 3.916 11.813", "Ru 5.423 1.588 11.807", "Ru 6.794 3.933 11.805", "Ir 0.004 6.293 11.798", "Ru 1.351 -0.766 11.800", "Ir 2.724 6.272 11.792", "Ru 4.065 -0.778 11.805", "Ir 5.442 -3.156 11.811", "Ir 6.801 -0.797 11.812", "Ru 0.010 1.560 11.810", "Ru 1.368 3.901 11.808"]}, "run_times": ["r²SCAN relaxation of the perfect crystal, in the DFT code (2 atoms): 19 s on 8 vCPUs (AMD EPYC).", "r²SCAN relaxation and single point of the perfect alloy, in the DFT code, 3 runs (72 atoms): 976 to 1,009 s each on 16 vCPUs (AMD EPYC).", "r²SCAN relaxation and single point of the alloy, slipped on one plane, in the DFT code, 18 runs (72 atoms): 827 to 1,124 s each on 16 vCPUs (AMD EPYC).", "PBEsol search for the perfect crystal's volume, in the DFT code (2 atoms): 7 s on 8 vCPUs (AMD EPYC).", "PBEsol single points on r²SCAN's structures, in the DFT code, 7 runs (72 atoms): 191 to 271 s each on 16 vCPUs (AMD EPYC).", "RPBE search for the perfect crystal's volume, in the DFT code (2 atoms): 9 s on 8 vCPUs (AMD EPYC).", "RPBE single points on r²SCAN's structures, in the DFT code, 7 runs (72 atoms): 199 to 294 s each on 16 vCPUs (AMD EPYC)."]}